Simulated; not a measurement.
{"formula": "Fr6BaCl8", "space_group": "Fm-3m", "property": "orbital make-up of the electronic states", "method": {"name": "r²SCAN+rVV10, with Löwdin's projections of the states", "program": "our DFT code", "known_error": "In our tests on 61 crystals, our DFT code and VASP agreed within 0.05 eV on a centre and 1 point on a share nine times in ten, but another choice of orbitals often changes a share by 10 to 60% of itself, and typically moves a centre by 0.1 eV, or by 0.3 for an early metal's d and 0.7 for a metal's p."}, "notes": ["Our DFT code projects the states on free atoms' orbitals, made orthogonal by Löwdin's method, and our own script averages over energy, so counts and shares are approximate.", "A shell's centre is the mean energy of the middle 80% of its filled states, over all its element's atoms, and its marks are the means around their 10% and 90% points. Its count includes its share of the bonds, so a formally empty shell has one too.", "Energies are from the valence-band top, and states are counted down to −17 eV. A shell may have gaps between its marks, so its centre is a mean and needn't be a level. Weight in a distant band can pull a mark far out, and the centre too.", "The shares of the highest filled and the lowest empty state are means over any states that are degenerate with them. Those within 0.3 eV can differ, since a flatter band nearby can outweigh that state.", "The empty d shell of Ba is projected on for the shares, and not for the counts.", "The d shell of Ba is wide enough to take in part of the neighbours' states, so its weight in the filled states can be too high.", "These states are calculated without spin–orbit coupling, which would split Ba 5p.", "The remaining notes are on the crystal's structure and ground state.", "Nearly all the compounds of Fr from which the hull is built are copies of like elements' compounds, so a missing competing phase is likelier than usual.", "The gap of a halide in r²SCAN+rVV10 is typically 25 to 35% too narrow, by our tests.", "With spin–orbit coupling a gap in r²SCAN+rVV10 is usually too narrow, so it needn't be nearer the real one than the gap without."], "caution": "Some of these results are doubtful; see the notes after them.", "structure": {"cell": {"a": 14.084}, "sites": [["Fr", "24d", 0, 0.25, 0.25], ["Ba", "4a", 0, 0, 0], ["Cl", "8c", 0.25, 0.25, 0.25], ["Cl", "24e", 0.2172, 0, 0]], "relaxed_in": "r²SCAN+rVV10", "starting_structure": "a guess, made by putting other elements into another crystal's structure, with its cell estimated from like compounds, by learned potentials and a fit to DFT's volumes"}, "values": {"filled_shells": {"Ba 5p": {"electrons_per_atom": 6.0, "centre_eV": -10.07, "lower_mark_eV": -10.7, "upper_mark_eV": -10.1}, "Cl 3p": {"electrons_per_atom": 5.8, "centre_eV": -0.45, "lower_mark_eV": -0.9, "upper_mark_eV": -0.2}}, "shares_within_0.3_eV_of_the_valence_band_top_percent": {"Cl 3p": 94, "the rest": 6}, "shares_within_0.3_eV_of_the_conduction_band_bottom_percent": {"Cl 3p": 1, "the rest": 99}, "shares_of_the_highest_filled_state_percent": {"Cl 3p": 92, "the rest": 8}, "shares_of_the_lowest_empty_state_percent": {"the rest": 100}}, "ground_state": {"method": "r²SCAN+rVV10", "program": "our DFT code", "energy_above_hull_meV_per_atom": 69, "magnetic_order": "none"}, "notes_on_the_results": {"notes": ["The highest energy at which Ba 5p holds most of the states is −10.05 eV, and the next band begins 4.75 eV above that.", "The rest of the states lies in shells that aren't named, such as most elements' outer s, or in no orbital, as between the atoms. At the conduction-band bottom it is so large that the named shells are a poor description. Most metals' empty p shells aren't projected on, so their neighbours' counts and shares take in part of that weight."]}, "run_times": {"this_property": ["Our DFT code, r²SCAN+rVV10 single point with density of states, 2 runs (15 atoms, 3×3×3 k-mesh, 7×7×7 k-mesh for the density of states): 43 to 49 s each on 16 vCPUs (Intel Xeon).", "Of these, the runs added for the analysis of the shells (methods run: r²SCAN+rVV10) used 11 vCPU-minutes.", "Of these, the runs added for the analysis of the band edges (methods run: r²SCAN+rVV10) used 13 vCPU-minutes.", "A calculation may also rest on runs that weren't added for it."]}}